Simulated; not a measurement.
{"formula": "Sr2GdO4", "space_group": "Pbam", "property": "pair of antisites", "of": {"defect": "Gd and Sr on each other's sites", "charge": 0}, "method": {"name": "r²SCAN supercell, relaxed in a fixed cell", "program": "dft", "known_error": "It wasn't checked against measurement; in our tests larger cells changed it by up to 0.52 eV, and may change it by more where the two atoms aren't neighbours or leave their sites."}, "notes": ["Two nearby atoms of unlike elements, from among Gd and Sr, were exchanged in a ferromagnetic supercell of 56 atoms that repeats every 9.5 Å, and all atoms were relaxed in the fixed cell.", "The remaining notes are on the crystal's structure and ground state.", "Without a U, r²SCAN can turn an insulating oxide or halide with moments into a metal.", "r²SCAN can give a metal moments that are too large, or that the real one lacks, and can choose the wrong order."], "structure": {"cell": {"a": 6.186, "b": 10.09, "c": 3.607}, "sites": [["Sr", "4g", 0.0685, 0.3221, 0], ["Gd", "2b", 0, 0, 0.5], ["O", "4g", 0.2278, 0.0477, 0], ["O", "4h", 0.1432, 0.8018, 0.5]], "relaxed_in": "r²SCAN", "starting_structure": "a guess, made by putting other elements into another crystal's structure, and relaxing or resizing it with learned potentials"}, "values": {"energy_to_exchange_two_nearby_atoms_eV": 0.81}, "ground_state": {"method": "r²SCAN", "program": "dft", "energy_above_hull_meV_per_atom": 80, "magnetic_order": "ferromagnetic"}, "notes_on_the_results": {"notes": ["The cheapest pair is Gd–Sr (3.69 Å), whose exchange takes 0.81 eV.", "The mean distance to the atoms that were nearest to each site goes from 2.29 to 2.47 Å with Sr on Gd's site (6 O, which end at 2.37 to 2.53 Å) and from 2.55 to 2.37 Å with Gd on Sr's site (6 O).", "The exchanged atoms' moments: Gd +6.9 μB, against +6.7 on its own site. Each is counted in a sphere whose size follows the atom's shortest bond, so part of a change can come from that.", "A learned potential (PET-OMat) gave DFT its first guesses, and found no other low minimum by pushing the atoms around this pair, leaving aside any in which it goes back. Also relaxed: Gd–Sr (3.74 Å), 0.05 eV higher."]}, "run_times": {"this_property": ["The learned potential PET-OMat, relaxations of a supercell with an antisite pair (56 atoms, 2 defect positions): 28 s on 16 vCPUs (AMD EPYC).", "r²SCAN relaxation in a fixed cell, 3 runs (56 atoms, 3×3×3 k-mesh, spin-polarised): from 1.8 min (4 steps) to 2.2 min (5 steps) on 16 vCPUs (AMD EPYC), summing to 5.8 min.", "r²SCAN single point, 5 runs (spin-polarised): from 26 s (14 atoms, 600 k-points) to 6.9 min (56 atoms, 150 k-points) on 16 vCPUs, summing to 18 min.", "r²SCAN single point (14 atoms, 108 k-points, spin-polarised): 27 s on 4 vCPUs (AMD EPYC).", "Together these used 6.5 vCPU-hours.", "Its runs, timed or not, include those on the perfect crystal."]}}